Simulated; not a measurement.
{"reaction": "SnClF3 + HF → SnF4 + HCl", "what": "Protolysis in the gas: the F of HF takes the place of Cl on Sn, and that leaves with its H.", "about": "One reaction of two uncharged molecules in the gas. The first is a precursor for atomic layer or chemical vapour deposition, a fragment of one or the product of its earlier exchanges, and the other a co-reactant, etchant, by-product or radical that it may meet. Such reactions run where doses overlap, and are only analogues of those on a surface. The reaction was listed by rule, so the same pair may react faster in another way, and its molecules may never have been made. Each is taken as a monomer, though some, such as BH3 and many of Al's, dimerise. Formulas show which atoms are joined, and no multiple bonds.", "method": {"program": "PySCF 2.15.1, in Gaussian basis sets with density fitting. Elements beyond Kr have scalar-relativistic core potentials, and lighter ones no relativity.", "search": "The learned potential OrbMol-v2 searched each molecule's shapes, conformers and spins. It sought the path from random guesses with the bonds half made, and by drawing the free molecules together, and followed each saddle down on both sides. Isomers of one complex are taken to interconvert freely.", "structures": "The lowest few forms of each molecule and the lowest path's saddles were relaxed in ωB97X-D3(BJ), in def2-TZVP with def2-SVP on C and H. So were that path's intermediates, and the reactants' complex and the deepest one where the potential binds them by over 34 kJ/mol, in one whole spin. That functional also gave the harmonic vibrations (by finite differences), the dipoles, the Mayer bond orders and the Hirshfeld charges, whose free atoms are spherical, spin-restricted Hartree–Fock ones.", "energies": "Single points on those structures in def2-TZVPD, with no counterpoise correction. ωB97M-V is the main method, and each molecule has the spin that is lowest in it. Open shells are unrestricted, and so is a singlet saddle, pair's complex or molecule with a partly filled d shell, where ωB97X-D3(BJ) finds that lower. Those states were tested for stability only in that functional, from which the others start. The d⁰ molecules of Cr, Ru and Os were tested too, unless a doubt says otherwise, but are taken as open shells only where all four functionals prefer that by 8 kJ/mol or more, since exact exchange favours it. Other singlet molecules are restricted and untested. r²SCAN has no exact exchange, and usually puts barriers too low. Spin–orbit coupling is left out, but for the levels of free O, OH and halogen atoms, which are from separate first-order PBE0 runs in our DFT code.", "CCSD(T)": "On restricted Hartree–Fock orbitals with a frozen core, in def2-TZVPP, plus MP2's change on going to def2-QZVPP. It isn't extrapolated to a complete basis. Transition metals' outer s and p shells, and the d shells of Ga to Br and In to I, are correlated in these valence bases with no counterpoise correction, which overbinds their saddles and complexes (by up to 26 kJ/mol, or 39%, in a few tests in MP2).", "thermal_terms": "Ideal gases at 1 bar, of rigid rotors with unscaled harmonic vibrations, each in one conformer. The entropy of modes under about 100 cm⁻¹ is damped by Grimme's formula. All the methods share these terms.", "rates": "Transition-state theory from the free reactants over each saddle, with Eckart's tunnelling. That is in series with their meeting, as hard spheres 5 Å across, and with the products' parting, by detailed balance with such a meeting (or for a single product, with its falling apart at kT/h). They're forward rates, in the limit of high pressure, with any complex in a steady state. An error of 10 kJ/mol changes one eightfold at 300 °C. The shared entropies' error can be tenfold too, and isn't in the spread."}, "known_errors": ["Against measurements on small molecules, ωB97M-V missed three of our five marks. Its reaction enthalpies are off by 7 kJ/mol on average (8%) in 27 cases with no transition metal, which passed, and by 20 (24%) in 14 with one, which missed. Its 16 rates of abstraction are off threefold on average, which passed. Its 12 other rates are off twentyfold, and their changes between like cases by 106%, which missed. The worst are its only two of transition metals: Ti(NMe2)4 with NH3 is ten million times too slow, for no known reason, and Fe(CO)4 with H2, which changes spin, 20,000 times too fast. Its 20 activation energies are off by 7 kJ/mol (42%), which missed. In that order CCSD(T), which lacks that Ti case, is off by 6%, 16%, elevenfold, eightfold and 21%. Four more cases have no calculated rate. Nearly all the rates are of silanes and germanes, and none is of Mo, W, Ru, Rh or Ir, nor of an exchange between centres, a silylation, an addition to an oxo or a transfer of O.", "In 47 random cases with a rate, most of them small, a separate search from other random starts gave one over ten times higher in 1 (2%), by 300,000 times, and over ten times lower in 2.", "DFT refines only the potential's lowest saddle for a stage, unless that fails. "], "molecules": {"SnClF3": {"spin": "singlet", "reacting_bonds": ["Sn–Cl 2.25 Å, order 1.09"], "charges_e": ["Sn +0.86"], "dipole_D": 1.48, "symmetry_number": 3}, "HF": {"spin": "singlet", "reacting_bonds": ["H–F 0.93 Å, order 0.97"], "dipole_D": 1.9, "symmetry_number": 1}, "SnF4": {"spin": "singlet", "reacting_bonds": ["Sn–F 1.88 Å, order 0.91"], "charges_e": ["Sn +0.98"], "dipole_D": 0.01, "symmetry_number": 12}, "HCl": {"spin": "singlet", "reacting_bonds": ["H–Cl 1.28 Å, order 0.99"], "dipole_D": 1.26, "symmetry_number": 1}}, "reaction_enthalpy_at_298_K_kJ_mol": {"ωB97M-V": 37.0, "PW6B95-D3(BJ)": 39.3, "PBE0-D3(BJ)": 41.9, "r²SCAN-D4": 34.1, "CCSD(T)": 37.9, "range": "7.8 kJ/mol, 21% of their mean size", "signs": "agree"}, "of_which_zero_point_kJ_mol": -4.5, "reaction_entropy_at_298_K_J_mol_K": -8.2, "ωB97M-V_reaction_free_energy_at_1_bar_kJ_mol": {"100 °C": 40.0, "200 °C": 40.7, "300 °C": 41.5, "400 °C": 42.3}, "paths": [{"whole_spin": "singlet", "tries": 192, "path": "The lowest found. A lower one may exist.", "stages": [{"saddle_between": "the reactants' complex and the products' complex, by descents in DFT", "imaginary_mode_cm-1": "623i", "enthalpy_over_the_free_reactants_at_298_K_kJ_mol": {"ωB97M-V": 47.4, "PW6B95-D3(BJ)": 50.2, "PBE0-D3(BJ)": 43.6, "r²SCAN-D4": 25.2, "CCSD(T)": 54.6, "range": "29.4 kJ/mol, 67% of their mean size", "signs": "agree"}, "of_which_zero_point_kJ_mol": -3.6, "entropy_at_298_K_J_mol_K": -139.5, "parting": ["Sn–Cl 2.54 Å, order 0.61", "H–F 1.25 Å, order 0.34"], "forming": ["Sn–F 2.04 Å, order 0.53", "H–Cl 1.48 Å, order 0.58"], "charge_on_the_first_reactants_atoms_e": 0.02, "structure_Å": "Sn 0.00 0.00 0.00; Cl -2.37 -0.73 0.54; F 0.04 1.02 1.58; F 1.41 0.81 -0.96; F 0.57 -1.80 0.05; F -1.31 0.51 -1.47; H -2.18 -0.02 -0.76"}]}], "rates": {"°C": [100, 200, 300, 400], "log10_rate_constant_cm3_per_molecule_and_s": {"ωB97M-V": [-20.3, -18.8, -17.8, -17.0], "PW6B95-D3(BJ)": [-20.6, -19.1, -18.0, -17.2], "PBE0-D3(BJ)": [-19.7, -18.4, -17.4, -16.7], "r²SCAN-D4": [-17.3, -16.4, -15.8, -15.3], "CCSD(T)": [-21.3, -19.6, -18.4, -17.6], "range": [4.0, 3.2, 2.6, 2.3]}, "ωB97M-V_log10_chance_per_collision": [-11.0, -9.5, -8.6, -7.9], "ωB97M-V_limited_at_300_°C_by": "a saddle", "ωB97M-V_tunnelling_factor_at_the_highest_saddle": [1.3, 1.2, 1.1, 1.1]}, "run_times": ["search over shapes, conformers and spins, with the learned potential OrbMol-v2, 4 runs (2 to 5 atoms): 10 to 17 s each on 4 vCPUs (AMD EPYC, Intel Xeon).", "ωB97X-D3(BJ) relaxations and vibrations, and single points in four functionals, in PySCF, 2 runs (5 atoms): 96 to 181 s each on 8 vCPUs (AMD EPYC).", "ωB97X-D3(BJ) relaxations and vibrations, and single points in four functionals, in PySCF, 2 runs (2 atoms): 8 to 10 s each on 4 vCPUs (AMD EPYC).", "search for a reaction's path, with the learned potential OrbMol-v2, 2 runs (7 atoms): 172 to 271 s each on 16 vCPUs (AMD EPYC).", "ωB97X-D3(BJ) saddle search and vibrations, and single points in four functionals, in PySCF (7 atoms): 800 s on 8 vCPUs (Intel Xeon).", "CCSD(T) in a triple-zeta basis, and MP2 in that and a quadruple-zeta one, in PySCF, 3 runs (5 to 7 atoms): 144 to 390 s each on 8 vCPUs (AMD EPYC).", "CCSD(T) in a triple-zeta basis, and MP2 in that and a quadruple-zeta one, in PySCF, 2 runs (2 atoms): 4 s each on 4 vCPUs (AMD EPYC)."]}